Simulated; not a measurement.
{"formula": "Nb2Mn4Si5", "space_group": "Ibam", "property": "altermagnetism and spin splitting", "method": {"name": "r²SCAN", "program": "dft", "known_error": "Its classing of a given order agreed with a second analysis for all 137 antiferromagnets in our tests, so it is as sure as the calculated order and structure."}, "notes": ["In the calculated order, spins are parallel out to 3.02 Å, and opposed in all of the Mn2–Mn2 pairs at 3.13 Å and in all at 4.12 Å. An element's sites are numbered as they come in the structure. The real crystal's pattern can be another.", "The remaining notes are on the crystal's structure and ground state.", "r²SCAN can give a metal moments that are too large, or that the real one lacks, and can choose the wrong order."], "values": {"is_altermagnet": false, "largest_spin_moment_within_a_sphere_μB": 2.62, "best_other_order_less_best_altermagnet_meV_per_magnetic_atom": -122}, "structure": {"cell": {"a": 7.478, "b": 15.674, "c": 4.971}, "sites": [["Nb", "8j", 0.118, 0.1402, 0], ["Mn", "8g", 0, 0.3078, 0.25], ["Mn", "8j", 0.2447, 0.4394, 0], ["Si", "4a", 0, 0, 0.25], ["Si", "8j", 0.0775, 0.5666, 0], ["Si", "8j", 0.2061, 0.7878, 0]], "relaxed_in": "r²SCAN", "starting_structure": "a guess, made by putting other elements into another crystal's structure, and relaxing or resizing it with learned potentials"}, "ground_state": {"method": "r²SCAN", "program": "dft", "energy_above_hull_meV_per_atom": 0, "magnetic_order": "antiferromagnetic"}, "notes_on_the_results": {"notes": ["It isn't an altermagnet, since an inversion takes one spin's atoms to the other's, which makes the two spins' bands the same at every k-point. Of the orders that were searched, the best altermagnet lies 122 meV per Mn higher. That compares the best order of each sort on the structure and k-points of the search's rougher runs, and so leaves out what each gains by relaxing."]}}